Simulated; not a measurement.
{"formula": "BaRhOF4", "space_group": "Pbcm", "property": "Bader charges", "method": {"name": "r²SCAN, with Bader's analysis of the density", "program": "our DFT code", "known_error": "In our tests on over 100 crystals, our DFT code's and VASP's mean charges of an element differed by 0.01 e in the median, and by about 0.3 e at most, in perchlorates, where our DFT code's match a calculation with all the electrons."}, "notes": ["Sites are numbered by element in the order of the structure's list, and are given only where an element's atoms differ by 0.05 e or more.", "A Bader charge is not an oxidation state: in a salt it's usually smaller, and in an alloy it also counts how the atoms share the space.", "Our own script averages the atoms' charges, and gives any maximum of the density on a bond between two like atoms of a non-metal or metalloid to those atoms.", "Electrons between the atoms, as in an electride, count as an atom's unless the density has a maximum there.", "The remaining notes are on the crystal's structure and ground state.", "Without a U, r²SCAN can turn an insulating oxide or halide with moments into a metal.", "r²SCAN can give a metal moments that are too large, or that the real one lacks, and can choose the wrong order."], "caution": "The crystal's structure or ground state is in some doubt; see the notes after the results.", "values": {"mean_charges_e": {"Ba": 1.76, "Rh": 1.83, "O": -0.82, "F": -0.69}, "charges_of_unlike_sites_e": {"F1": -0.7, "F2": -0.65, "F3": -0.71}, "mean_basin_volumes_Å3": {"Ba": 23.1, "Rh": 10.7, "O": 11.9, "F": 13.2}}, "structure": {"cell": {"a": 5.227, "b": 13.775, "c": 5.483}, "sites": [["Ba", "4d", 0.236, 0.0928, 0.25], ["Rh", "4d", 0.1946, 0.8242, 0.25], ["O", "4c", 0.9574, 0.25, 0], ["F", "4d", 0.1095, 0.4112, 0.25], ["F", "4d", 0.4852, 0.2548, 0.25], ["F", "8e", 0.3248, 0.5806, 0.5059]], "relaxed_in": "r²SCAN", "starting_structure": "a guess, made by putting other elements into another crystal's structure, and relaxing or resizing it with learned potentials"}, "ground_state": {"method": "r²SCAN", "program": "our DFT code", "energy_above_hull_meV_per_atom": 0, "magnetic_order": "ferromagnetic", "kind_of_order_is_decided_in_this_method": false}, "notes_on_the_results": {"notes": ["The remaining notes are on the crystal's structure and ground state.", "The magnetic order is undecided, since the lowest states are too close to rank with confidence.", "The ground state's Fermi level lies about 1.1 eV below a gap of about 1.1 eV, with 4 holes between them for every 28 atoms.", "The ground state leaves out spin–orbit coupling, which is strong on Rh, and can change or remove the moments, and with them the order and any gap."]}, "run_times": {"this_property": ["Our DFT code, r²SCAN single point with Bader charges (28 atoms, 288 k-points, spin-polarised): 83 s on 16 vCPUs (AMD EPYC)."]}}